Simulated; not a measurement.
{"formula": "SrAu2S4", "space_group": "I4_1/a", "property": "orbital make-up of the electronic states", "method": {"name": "r²SCAN, with Löwdin's projections of the states", "program": "our DFT code", "known_error": "In our tests on 61 crystals, our DFT code and VASP agreed within 0.05 eV on a centre and 1 point on a share nine times in ten, but another choice of orbitals often changes a share by 10 to 60% of itself, and typically moves a centre by 0.1 eV, or by 0.3 for an early metal's d and 0.7 for a metal's p."}, "notes": ["Our DFT code projects the states on free atoms' orbitals, made orthogonal by Löwdin's method, and our own script averages over energy, so counts and shares are approximate.", "A shell's centre is the mean energy of the middle 80% of its filled states, over all its element's atoms, and its marks are the means around their 10% and 90% points. Its count includes its share of the bonds, so a formally empty shell has one too.", "Energies are from the valence-band top, and states are counted down to −12 eV, or −17 for S 3p. A shell may have gaps between its marks, so its centre is a mean and needn't be a level. Weight in a distant band can pull a mark far out, and the centre too.", "The shares of the highest filled and the lowest empty state are means over any states that are degenerate with them. Those within 0.3 eV can differ, since a flatter band nearby can outweigh that state.", "The rest of the states lies in shells that aren't named, such as most elements' outer s, or in no orbital, as between the atoms. Most metals' empty p shells aren't projected on, so their neighbours' counts and shares take in part of that weight.", "The empty d shell of Sr is projected on for the shares, and not for the counts.", "The d shell of Sr is wide enough to take in part of the neighbours' states, so its weight in the filled states can be too high.", "These states are calculated without spin–orbit coupling, which would split Au 5d."], "structure": {"origin_choice": 2, "cell": {"a": 7.261, "c": 12.067}, "sites": [["Sr", "4a", 0, 0.25, 0.125], ["Au", "8d", 0, 0, 0.5], ["S", "16f", 0.1467, 0.0317, 0.3251]], "relaxed_in": "r²SCAN", "starting_structure": "a guess, made by putting other elements into another crystal's structure, and relaxing or resizing it with learned potentials"}, "values": {"filled_shells": {"Au 5d": {"electrons_per_atom": 9.1, "centre_eV": -4.33, "lower_mark_eV": -6.0, "upper_mark_eV": -2.2}, "S 3p": {"electrons_per_atom": 4.8, "centre_eV": -2.33, "lower_mark_eV": -5.7, "upper_mark_eV": -0.4}}, "shares_within_0.3_eV_of_the_valence_band_top_percent": {"S 3p": 85, "Au 5d": 8, "Sr 4d": 5, "the rest": 2}, "shares_within_0.3_eV_of_the_conduction_band_bottom_percent": {"S 3p": 56, "Au 5d": 27, "Sr 4d": 7, "the rest": 9}, "shares_of_the_highest_filled_state_percent": {"S 3p": 86, "Au 5d": 8, "Sr 4d": 4, "the rest": 1}, "shares_of_the_lowest_empty_state_percent": {"S 3p": 52, "Au 5d": 29, "Sr 4d": 10, "the rest": 9}}, "ground_state": {"method": "r²SCAN", "program": "our DFT code", "energy_above_hull_meV_per_atom": 0, "magnetic_order": "none"}, "notes_on_the_results": {"notes": ["The remaining notes are on the crystal's structure and ground state.", "At its size, the gap in r²SCAN is typically 20 to 40% too narrow, by our tests, and can be under half the real one."]}, "run_times": {"this_property": ["Our DFT code, r²SCAN single point with density of states, 2 runs (14 atoms, 5×5×5 k-mesh, 9×9×9 k-mesh for the density of states): 20 to 23 s each on 16 vCPUs (AMD EPYC).", "Of these, the runs added for the analysis of the shells (methods run: r²SCAN) used 5.3 vCPU-minutes.", "Of these, the runs added for the analysis of the band edges (methods run: r²SCAN) used 6.1 vCPU-minutes.", "A calculation may also rest on runs that weren't added for it."]}}